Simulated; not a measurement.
{"property": "local vibrational modes of a defect", "host": "diamond", "formula": "C", "defect": "S on a site of C paired with an interstitial H", "symbol": "S_C–H_i", "charge": "-1", "space_group_of_the_host": "Fd-3m", "series": ["Local modes of an interstitial H paired with another defect, in diamond", "Local modes of S_C–H_i in diamond, by charge", "Local modes of S_C–H_i(-1) across hosts"], "method": "Every value is calculated by DFT, and not measured, in the plane-wave PAW program VASP 6.6.1, and is in the meta-GGA r²SCAN unless it's under another method's name. The cell has 96 sites, on the lattice of r²SCAN in our DFT code, with one mean-value k-point, a cutoff of 500 eV and the PAW files C_GW_new, H_GW and S_GW. Its charge has a uniform background, and its forces no correction for that. Each run began with a rough one in PBEsol, from neutral atoms, whose mismatch in charge can set off a BRMIX warning there. The form and spin that it starts from were the lowest at this charge in HSE06, in a search of many sites, shapes and spins in our DFT code, on an earlier build, in which this charge is stable for some Fermi levels. That leaves out states whose carrier spreads into the host's bands. Such a search misses a lower form in about 4% of cases. r²SCAN relaxed that start, and moved the light atom (H#1) by ±0.02 Å along three axes. The other force constants began as the perfect supercell's in r²SCAN, with guessed springs for new bonds. Those that a local mode needs were then calculated, by further moves along it, until at least 95% of it lay along calculated moves. That analysis is by our own code. To compare methods, the screened hybrid HSE06 and the GGAs PBEsol and RPBE were each set to relax the defect in that cell, and to move it there along the highest of those modes, up to three (only the highest of a degenerate set), allowing for a small change in their shape. All keep that one lattice. Each method's own would change its values. A stretch's anharmonic levels solve Schrödinger's equation on r²SCAN's curve along that mode alone. That leaves out its coupling to bends, rotation and the neighbours' own motion, which matters most for H between two atoms or in a strong hydrogen bond. There is no dispersion term, spin–orbit coupling, temperature or zero-point expansion of the lattice.", "lab_check": "For modes of H, r²SCAN passed a check against 43 measured lines, mostly stretches, in Si, Ge, III–V and II–VI compounds and oxides. Taking the anharmonic fundamental where one is given, it was 3.3% off on average and 12% at worst, and its changes between defects in one host were 15% off, with the right sign in all 61 that were over 3%. Ten of those stretches have only a harmonic value, which was 5% too high on average. With the same anharmonic shifts, HSE06 was about 4% off (mostly too high), PBEsol 6% (mostly too low) and RPBE 3%. Over both H and heavier atoms, 45 isotope shifts were 4.6% off. Most of the measured lines were read in abstracts, reviews and tables, and no mode in a gap of the host's bands was among them.", "known_error": "In 95 defects in oxides, nitrides and other crystals with wide gaps, a cell of about twice this size changed local modes by 0.5% on average and 2.6% at most, but for one that relaxed otherwise. A 2×2×2 k-mesh changed those of about 120 defects by 0.2% on average and 3% at most. Harder PAW files at 950 eV changed 115 defects' modes by 0.5% on average and 7% at most. Moving every atom changed three defects' by at most 0.2%. A mode near a band's edge can count as local in one cell and not in another, and one can be missed if it's weakly localised, above all in a gap, or if it lies mostly on a displaced neighbour. Under 1,000 cm⁻¹ HSE06's values, which come from its forces, are now and then rough. ", "definitions": "A local mode here lies outside the perfect crystal's phonon bands (over 1% above their top, or in a gap and 2.5% clear of them), and has at least 30% of its kinetic energy on the light atoms and their neighbours. The defect's other atoms may have modes of their own, which are given apart, and only where they were calculated and lie over 2% above the bands. The point group is that of the atoms within about 3 Å of the defect, to 0.05 Å. Modes that it makes degenerate are given as one, at their mean, since the cell's shape and its k-points can split them, and can lower the point group too. Wavenumbers are harmonic unless they're called anharmonic, and are for each element's commonest isotope. Whether a mode shows in infrared absorption or Raman scattering isn't calculated. A light atom's force constants and own wavenumbers are with every other atom held, along its three principal axes, and aren't lines of a spectrum. Its quartiles are those of the wavenumbers among which its kinetic energy along that axis is shared once all atoms move. Inside the host's bands these are rough, since they rest mostly on the perfect crystal's force constants, and are no sharp lines. A small v is a vacancy.", "notes": ["In the search this charge was stable over less than 0.15 eV of Fermi levels in HSE06 and not stable in r²SCAN, so it may not occur in equilibrium."], "structure_in_r²SCAN": {"shape": "One S lies on a 4-fold site of C, with 1 H at 1.28 Å and 4 C at 1.70 to 1.86 Å. One H lies between the sites, with 1 S at 1.28 Å and 9 C at 1.64 to 1.93 Å. Those two atoms are 1.28 Å apart.", "point_group": "Cs", "atoms_Å": {"H#1": "0.000 0.000 0.000", "S#2": "-0.656 0.775 -0.773"}, "largest_force_left_eV/Å": 0.002}, "electrons_in_r²SCAN": {"net_spin_μB": 0, "least_gap_within_one_spin_at_the_k_point_eV": 0.86, "energies_of_other_net_spins_above_it_unrelaxed_eV": {"2 μB": 0.69}}, "top_of_the_host's_phonon_bands_in_r²SCAN": "1349 cm⁻¹, from the force constants of a perfect cell of 216 sites.", "local_modes": [{"r²SCAN_wavenumber_cm⁻¹": 3116, "degeneracy": 1, "lies": "131% above the host's phonon bands", "motion": "It mainly stretches S#2–H#1.", "shares_of_its_kinetic_energy": {"H#1": 0.98, "S#2": 0.02}, "moves_for_a_longest_of_1": {"H#1": "0.58 -0.58 0.58"}, "changes_of_bonds_with_those_moves": {"H#1–S#2": 1.02}, "direction_of_H#1's_move": "0° from a ⟨111⟩ direction", "isotopes_in_r²SCAN": [{"change": "D in place of H at H#1", "wavenumber_cm⁻¹": 2229, "shift_cm⁻¹": -886.7, "ratio_of_H's_to_D's": 1.398}, {"change": "³⁴S in place of ³²S at S#2", "wavenumber_cm⁻¹": 3114, "shift_cm⁻¹": -1.9}], "anharmonic_in_r²SCAN": {"fundamental_cm⁻¹": 3036, "change_from_the_harmonic_%": -2.6, "first_overtone_cm⁻¹": 5992, "fundamental_with_D_cm⁻¹": 2188, "ratio_of_H's_to_D's": 1.387, "change_in_S#2–H#1_in_Å_and_energy_in_eV": ["-0.267 2.011", "-0.133 0.393", "0.000 0.000", "0.133 0.253", "0.267 0.832", "0.400 1.553"]}, "by_method_cm⁻¹": {"r²SCAN": 3116, "HSE06": 3128, "PBEsol": 2973, "RPBE": 3014}, "methods'_range_as_%_of_their_mean": 5.0}, {"r²SCAN_wavenumber_cm⁻¹": 2004, "degeneracy": 1, "lies": "49% above the host's phonon bands", "motion": "H#1 moves across its bond to S#2: a bend, or wag.", "shares_of_its_kinetic_energy": {"H#1": 0.96}, "moves_for_a_longest_of_1": {"H#1": "-0.03 -0.72 -0.69"}, "direction_of_H#1's_move": "2° from a ⟨110⟩ direction", "isotopes_in_r²SCAN": [{"change": "D in place of H at H#1", "wavenumber_cm⁻¹": 1472, "shift_cm⁻¹": -531.9, "ratio_of_H's_to_D's": 1.361}], "by_method_cm⁻¹": {"r²SCAN": 2004, "HSE06": 2014, "PBEsol": 1934, "RPBE": 1959}, "methods'_range_as_%_of_their_mean": 4.0}, {"r²SCAN_wavenumber_cm⁻¹": 1702, "degeneracy": 1, "lies": "26% above the host's phonon bands", "motion": "H#1 moves across its bond to S#2: a bend, or wag.", "shares_of_its_kinetic_energy": {"H#1": 0.92}, "moves_for_a_longest_of_1": {"H#1": "-0.82 -0.38 0.43"}, "direction_of_H#1's_move": "20° from a ⟨111⟩ direction", "isotopes_in_r²SCAN": [{"change": "D in place of H at H#1", "no_value": "It then mixes with other modes, or no longer counts as local."}], "by_method_cm⁻¹": {"r²SCAN": 1702, "HSE06": 1740, "PBEsol": 1678, "RPBE": 1691}, "methods'_range_as_%_of_their_mean": 3.6}], "light_atoms_in_r²SCAN": [{"atom": "H#1", "neighbours_Å": {"S#2": 1.276}, "principal_axes": [{"axis": "-0.58 0.57 -0.58", "force_constant_eV/Å²": 35.2, "own_wavenumber_cm⁻¹": 3082, "quartiles_cm⁻¹": [3120, 3120, 3120]}, {"axis": "0.03 0.72 0.69", "force_constant_eV/Å²": 14.4, "own_wavenumber_cm⁻¹": 1972, "quartiles_cm⁻¹": [2000, 2000, 2000]}, {"axis": "0.81 0.39 -0.44", "force_constant_eV/Å²": 10.2, "own_wavenumber_cm⁻¹": 1658, "quartiles_cm⁻¹": [1700, 1700, 1700]}], "harmonic_zero_point_energy_saved_by_D_meV": 121}], "bonds_by_method_Å": {"H#1–S#2": {"r²SCAN": 1.276, "HSE06": 1.28, "PBEsol": 1.299, "RPBE": 1.291}}, "host_crystal": {"primitive_cell_Å": ["0.0000 1.7799 -1.7799", "-1.7799 -1.7799 0.0000", "0.0000 1.7799 1.7799"], "supercell_matrices": {"96 sites": [[2, 4, 4], [0, 4, 1], [-2, 0, 3]]}}, "run_times": ["r²SCAN relaxation, force constants and local modes, in VASP, in the small cell (97 atoms): 997 s on 16 vCPUs (AMD EPYC).", "HSE06 relaxation and displacements, in VASP, in the small cell (97 atoms): 1,506 s on 16 vCPUs (AMD EPYC).", "PBEsol relaxation and displacements, in VASP, in the small cell (97 atoms): 321 s on 16 vCPUs (AMD EPYC).", "RPBE relaxation and displacements, in VASP, in the small cell (97 atoms): 262 s on 16 vCPUs (AMD EPYC).", "r²SCAN single point at another spin, in VASP, in the small cell (97 atoms): 125 s on 16 vCPUs (Intel Xeon)."]}